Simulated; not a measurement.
{"material": "Pm-3m Ni₃Ge(110) on Fm-3m PbTe(100)", "family": "metals on semiconductors and insulators", "design": {"substrate": "PbTe", "film": "Ni3Ge", "fit": 1}, "method": "One abrupt interface between two stoichiometric slabs in vacuum, at 0 K, with the film strained to the substrate. Indices are on the axes of each space group's standard setting. Each crystal was relaxed beforehand in r²SCAN+rVV10 in VASP. The learned potential PET-MAD ranked its faces and endings, and with D3 chose the arrangement, and but for magnetic metals and some other magnets set the film's thinning and inner displacements and each slab's far face, which DFT holds as they are. r²SCAN+rVV10 in our DFT code (PAW, 480 eV, dipole correction) relaxed up to 6 Å on each side of the interface, and the same atoms of each slab alone, for up to three pairs of endings. The values are those of the pair with the highest work of separation less the cost of its two cuts, which is the potential's less what the bare slabs gain in DFT. Band edges are those of the unstrained bulk crystals in HSE06, plus any spin–orbit shift, lined up by the atoms' potentials in each slab's middle, and followed to the interface along any field there. The spin–orbit shifts of PbTe are HSE06's own, on that build. They're how far the whole zone's edges move, against the mean potential, when the coupling is turned on.", "check_against_measurements": {"summary": "The barriers were compared with published measurements on 249 pairs, whatever face was measured and with a pair's two barriers related by its measured gap, and were 0.45 eV off for electrons and 0.53 for holes (root mean square), with the largest misses on wide gaps. Their differences between two substrates under one metal beat predicting none, though for electrons only narrowly without the gaps of over 5 eV, but those between two metals on one substrate didn't: they were 0.44 eV off against 0.38, though 70% of those measured at 0.2 eV or more had the right sign. The works were compared with those of 62 pairs, mostly from liquid drops on ceramics or glass and then raised by 28% (the median by which the solid metals' calculated surface energies exceed their liquids' measured surface tensions), and were 0.76 J/m² too high on average, most of all on nitrides, SiC and diamond, and their differences were worse than predicting none (1.04 against 0.54 J/m²). The dipole is unchecked. Where two metals' barriers were calculated to differ by 0.65 eV or more, the measured difference was typically a third of that, so a ranking of metals is the calculation's, and may not hold in real contacts. The 25 electron barriers that were calculated at 0.6 eV or less, with 1.5 eV or more for holes, were 0.5 eV too low on average. About a fifth of the library was added after this comparison: most of its magnets, ordered alloys and semimetals, every crystal of over 24 atoms, and those with Pr, Nd or a noble gas. Eleven electron barriers with those metals, seven of them Cr's, were then 0.77 eV off, or 0.43 without Cr on BN, which was 2.2 eV too low. Three more were stopped unfinished.", "properties": {"electron barrier": {"bar": "missed, with an error in a change of substrate of 0.63 eV, against a bar of 0.40 and 1.31 for predicting no change", "least_change_taken_as_resolved": "0.65 eV"}, "hole barrier": {"bar": "missed, with an error in a change of substrate of 0.80 eV, against a bar of 0.40 and 1.71 for predicting no change", "least_change_taken_as_resolved": "0.8 eV"}}, "failed": {"a barrier's change between two metals on one substrate": "an error of 0.44 eV, against a bar of 0.40 and 0.38 for predicting no change", "work of separation": "an error in a change of 1.04 J/m², against a bar of 0.45 and 0.54 for predicting no change"}}, "known_limit": "Against measurements of liquid metals on crystals with a gap, this method's works of separation did worse than predicting no change. They are those of ideal, clean faces, and can be many times the measured ones, above all on diamond, SiC and nitrides. Our DFT code often warns that a k-mesh, which is shifted off Γ, lacks the crystal's symmetry. For 107 bulk crystals with that warning, the HSE06 gaps were within 0.1 eV of VASP's. Its effect on the slabs is untested.", "warnings": ["Nothing tests how far the two crystals would react in time, or whether this interface could be grown. Other faces, endings or oxygen contents can give very different values."], "caution": "Some of these results are doubtful; see the notes after them.", "substrate": {"formula": "PbTe", "space_group": "Fm-3m", "lattice_lengths_A": [6.508, 6.508, 6.508], "face": "(100)", "cells_in_the_ending": 1, "outer_planes_before_relaxing": "PbTe, PbTe at 3.3 Å", "on_the_relaxed_bare_face": "each element's outermost atom lies at a depth of 0.0 Å for Te and 0.2 Å for Pb", "hse06_gap_eV": 0.2, "r2scan_rvv10_gap_without_spin_orbit_coupling_eV": 1.03, "spin_orbit_coupling_included": true, "bare_ionisation_energy_eV": 4.7, "bare_electron_affinity_eV": 4.5}, "film": {"formula": "Ni3Ge", "space_group": "Pm-3m", "lattice_lengths_A": [3.523, 3.523, 3.523], "face": "(110)", "cells_in_the_ending": 1, "outer_planes_before_relaxing": "Ni₂, NiGe at 1.2 Å, Ni₂ at 2.5 Å", "on_the_relaxed_bare_face": "each element's outermost atom lies at a depth of 0.0 Å for Ni and 1.0 Å for Ge", "note": "The lattice lengths are the unstrained crystal's, and the bare levels the strained film's.", "bare_work_function_eV": 4.37}, "fit": "6 cells of Ni₃Ge(110) on 5 of PbTe(100), with [001] along [01-3], in 105.9 Å² and 190 atoms; the film is strained by +3.3% and −2.6% in the plane and +0.3% along its normal", "values": {"electron_barrier_eV": null, "hole_barrier_eV": null, "work_of_separation_J_per_m2": 2.08, "shortest_distance_across_A": 2.45, "interface_dipole_eV": null}, "standard_errors": {"electron_barrier_eV": null, "hole_barrier_eV": null, "interface_dipole_eV": null}, "definitions": {"electron_barrier_eV": "The substrate's conduction edge less the Fermi level.", "hole_barrier_eV": "The Fermi level less the substrate's valence edge.", "work_of_separation_J_per_m2": "The energy to part the interface into two relaxed slabs, with the film still strained.", "shortest_distance_across_A": "The shortest distance between an atom of the substrate and one of the film.", "interface_dipole_eV": "How far joining raises the film's levels against the substrate's, from where a common vacuum level puts them.", "standard_errors": "Rough allowances for tied endings, a field in a slab, charge in r²SCAN's bands or a semimetal's gap on the k-mesh. They aren't statistical, and leave out the method's own error."}, "search": ["the learned potential PET-MAD, with D3's dispersion, relaxed 32 placings of 2 pairs of endings, and has a work of separation of 2.20 J/m² for this one", "PbTe ends, before relaxing and in one cell of its face, in PbTe, PbTe at 3.3 Å", "Ni₃Ge ends, before relaxing and in one cell of its face, in Ni₂, NiGe at 1.2 Å, Ni₂ at 2.5 Å"], "other_endings": null, "bonding": "shortest distance across 2.45 Å (Ni–Te, the film's atom first); contacts within 1.17 times their covalent radii and 0.7 Å of both atoms' shortest: Ni–Te 17.0 per nm² at 2.45–2.94 Å, Ni–Pb 19.8 per nm² at 2.61–3.13 Å", "structure": {"cell_A": [[4.602, 9.203, 0.0], [-9.203, 4.602, 0.0], [0.0, 0.0, 46.08]], "symbols": "Pb Te Pb Te Pb Te Pb Te Pb Te Pb Te Pb Te Pb Te Pb Te Pb Te Pb Te Pb Te Pb Te Pb Te Pb Te Pb Te Pb Te Pb Te Pb Te Pb Te Pb Te Pb Te Pb Te Pb Te Pb Te Pb Te Pb Te Pb Te Pb Te Pb Te Pb Te Pb Te Pb Te Pb Te Pb Te Ni Ge Ni Ni Ni Ge Ni Ni Ni Ge Ni Ni Ni Ge Ni Ni Ni Ge Ni Ni Ni Ge Ni Ni Ni Ge Ni Ni Ni Ge Ni Ni Ni Ge Ni Ni Ni Ge Ni Ni Ni Ge Ni Ni Ni Ge Ni Ni Ni Ge Ni Ni Ni Ge Ni Ni Ni Ge Ni Ni Ni Ge Ni Ni Ni Ge Ni Ni Ni Ge Ni Ni Ni Ge Ni Ni Ni Ge Ni Ni Ni Ge Ni Ni Ni Ge Ni Ni Ni Ge Ni Ni Ni Ge Ni Ni Ni Ge Ni Ni Ni Ge Ni Ni Ni Ge Ni Ni Ni Ge Ni Ni Ni Ge Ni Ni Ni Ge Ni Ni", "substrate_atoms": 70, "positions_from_the_learned_potential_A": [[-4.61, 4.61, 6.88], [-2.31, 6.9, 6.73], [-2.3, 6.9, 9.85], [-4.6, 4.6, 9.95], [-4.6, 4.6, 13.24], [-2.3, 6.9, 13.24], [-2.3, 6.9, 16.5], [-4.6, 4.6, 16.5], [-4.6, 4.6, 19.75], [-2.3, 6.9, 19.75], [-2.23, 6.83, 22.98], [-4.59, 4.58, 22.85], [-4.71, 3.55, 26.39], [-2.47, 6.19, 26.73], [-4.61, 9.21, 6.88], [-2.31, 11.51, 6.73], [-2.3, 11.5, 9.85], [-4.6, 9.2, 9.95], [-4.6, 9.2, 13.24], [-2.3, 11.5, 13.24], [-2.3, 11.5, 16.5], [-4.6, 9.2, 16.5], [-4.6, 9.2, 19.75], [-2.3, 11.5, 19.75], [-2.26, 11.5, 22.85], [-4.61, 9.18, 22.86], [-4.4, 8.97, 26.07], [-2.85, 11.58, 26.02], [-0.01, 0.01, 6.88], [-6.91, 6.9, 6.73], [-6.9, 6.9, 9.85], [-4.6, 13.8, 9.95], [0.0, 0.0, 13.24], [-6.9, 6.9, 13.24], [-6.9, 6.9, 16.5], [0.0, 0.0, 16.5], [0.0, 0.0, 19.75], [-6.9, 6.9, 19.75], [-6.89, 6.85, 22.88], [-0.0, 0.0, 22.9], [-8.71, 5.19, 26.44], [-5.98, 6.38, 26.01], [-0.01, 4.61, 6.88], [2.3, 6.9, 6.73], [2.3, 6.9, 9.85], [-0.0, 4.6, 9.95], [0.0, 4.6, 13.24], [2.3, 6.9, 13.24], [2.3, 6.9, 16.5], [0.0, 4.6, 16.5], [0.0, 4.6, 19.75], [2.3, 6.9, 19.75], [2.31, 6.91, 22.97], [0.0, 4.58, 22.97], [1.11, 4.23, 26.58], [2.85, 7.16, 26.72], [-0.01, 9.21, 6.88], [-2.31, 2.3, 6.73], [-2.3, 2.3, 9.85], [-0.0, 9.2, 9.95], [0.0, 9.2, 13.24], [-2.3, 2.3, 13.24], [-2.3, 2.3, 16.5], [0.0, 9.2, 16.5], [0.0, 9.2, 19.75], [-2.3, 2.3, 19.75], [-2.27, 2.26, 22.93], [-0.01, 9.21, 22.96], [-0.71, 9.12, 26.6], [-2.1, 2.08, 26.59], [1.73, 3.99, 39.34], [-5.17, 7.44, 39.35], [-4.8, 5.34, 38.22], [-7.08, 6.48, 38.22], [-5.17, 7.44, 36.92], [1.73, 3.99, 36.93], [-7.09, 6.48, 35.7], [-4.78, 5.33, 35.7], [1.73, 3.99, 34.45], [-5.17, 7.44, 34.45], [-4.8, 5.34, 33.2], [-7.08, 6.47, 33.21], [-5.18, 7.47, 31.96], [1.74, 3.99, 31.98], [-7.08, 6.5, 30.71], [-4.81, 5.42, 30.69], [1.68, 4.0, 29.45], [-5.22, 7.56, 29.44], [-4.65, 5.6, 28.15], [-7.07, 6.52, 28.26], [-2.87, 6.29, 39.34], [-0.57, 5.14, 39.35], [-0.2, 3.04, 38.22], [-2.47, 4.18, 38.22], [-0.57, 5.14, 36.92], [-2.87, 6.29, 36.93], [-2.48, 4.18, 35.7], [-0.18, 3.03, 35.7], [-2.87, 6.29, 34.45], [-0.57, 5.14, 34.45], [-0.17, 3.03, 33.22], [-2.49, 4.19, 33.23], [-0.58, 5.12, 31.96], [-2.87, 6.28, 31.99], [-2.51, 4.13, 30.76], [-0.16, 2.97, 30.76], [-2.78, 6.19, 29.59], [-0.55, 5.04, 29.48], [-0.28, 2.84, 28.29], [-2.48, 4.1, 28.24], [0.2, 0.92, 39.34], [-6.71, 4.38, 39.35], [-1.73, 11.47, 38.22], [-4.01, 12.61, 38.22], [-6.7, 4.37, 36.92], [0.2, 0.92, 36.93], [-4.02, 12.62, 35.7], [-1.72, 11.47, 35.7], [0.2, 0.92, 34.45], [-6.7, 4.37, 34.45], [-1.72, 11.47, 33.21], [-4.01, 12.61, 33.2], [-6.7, 4.37, 31.92], [0.23, 0.89, 31.97], [-3.99, 12.54, 30.68], [-1.72, 11.45, 30.71], [0.29, 0.79, 29.46], [-6.7, 4.38, 29.37], [-1.73, 11.47, 28.26], [-4.17, 12.33, 28.15], [-4.4, 3.22, 39.34], [-2.1, 2.07, 39.35], [2.87, 9.17, 38.22], [0.59, 10.31, 38.22], [-2.1, 2.07, 36.92], [-4.4, 3.22, 36.93], [0.58, 10.32, 35.7], [2.89, 9.17, 35.7], [-4.4, 3.22, 34.45], [-2.1, 2.07, 34.45], [2.89, 9.16, 33.23], [0.57, 10.32, 33.22], [-2.1, 2.07, 32.04], [-4.43, 3.26, 31.97], [0.56, 10.38, 30.75], [2.91, 9.22, 30.76], [-4.49, 3.36, 29.47], [-2.1, 2.07, 29.64], [2.86, 9.24, 28.24], [0.68, 10.54, 28.28], [3.27, 7.06, 39.34], [-3.64, 10.51, 39.35], [-3.26, 8.41, 38.22], [-5.54, 9.55, 38.22], [-3.63, 10.51, 36.92], [3.27, 7.06, 36.93], [-5.55, 9.55, 35.7], [-3.25, 8.4, 35.7], [3.27, 7.06, 34.45], [-3.63, 10.51, 34.45], [-3.25, 8.39, 33.22], [-5.55, 9.56, 33.22], [-3.62, 10.48, 31.96], [3.27, 7.06, 31.99], [-5.57, 9.58, 30.73], [-3.23, 8.37, 30.73], [3.17, 7.16, 29.6], [-3.58, 10.39, 29.44], [-3.2, 8.2, 28.29], [-5.6, 9.75, 28.28], [-1.34, 9.36, 39.34], [0.96, 8.21, 39.35], [1.34, 6.11, 38.22], [-0.94, 7.24, 38.22], [0.97, 8.21, 36.92], [-1.33, 9.36, 36.93], [-0.95, 7.25, 35.7], [1.35, 6.1, 35.7], [-1.33, 9.36, 34.45], [0.97, 8.21, 34.45], [1.34, 6.1, 33.23], [-0.94, 7.25, 33.22], [0.98, 8.23, 31.96], [-1.33, 9.36, 31.98], [-0.92, 7.26, 30.78], [1.31, 6.09, 30.78], [-1.28, 9.36, 29.44], [0.94, 8.31, 29.48], [1.3, 6.19, 28.37], [-0.91, 7.16, 28.36]], "relaxed_positions_A": [[-4.61, 4.61, 6.88], [-2.31, 6.9, 6.73], [-2.3, 6.9, 9.85], [-4.6, 4.6, 9.95], [-4.6, 4.6, 13.24], [-2.3, 6.9, 13.24], [-2.3, 6.9, 16.5], [-4.6, 4.6, 16.5], [-4.6, 4.6, 19.75], [-2.3, 6.9, 19.75], [-2.26, 6.85, 22.94], [-4.57, 4.59, 22.87], [-4.7, 3.57, 26.32], [-2.45, 6.2, 26.72], [-4.61, 9.21, 6.88], [-2.31, 11.51, 6.73], [-2.3, 11.5, 9.85], [-4.6, 9.2, 9.95], [-4.6, 9.2, 13.24], [-2.3, 11.5, 13.24], [-2.3, 11.5, 16.5], [-4.6, 9.2, 16.5], [-4.6, 9.2, 19.75], [-2.3, 11.5, 19.75], [-2.25, 11.53, 22.84], [-4.61, 9.19, 22.89], [-4.38, 8.96, 26.08], [-2.87, 11.59, 26.04], [-0.01, 0.01, 6.88], [-6.91, 6.9, 6.73], [-6.9, 6.9, 9.85], [-4.6, 13.8, 9.95], [0.0, 0.0, 13.24], [-6.9, 6.9, 13.24], [-6.9, 6.9, 16.5], [0.0, 0.0, 16.5], [0.0, 0.0, 19.75], [-6.9, 6.9, 19.75], [-6.92, 6.87, 22.86], [-0.01, -0.01, 22.91], [-8.72, 5.19, 26.4], [-5.96, 6.38, 26.03], [-0.01, 4.61, 6.88], [2.3, 6.9, 6.73], [2.3, 6.9, 9.85], [-0.0, 4.6, 9.95], [0.0, 4.6, 13.24], [2.3, 6.9, 13.24], [2.3, 6.9, 16.5], [0.0, 4.6, 16.5], [0.0, 4.6, 19.75], [2.3, 6.9, 19.75], [2.3, 6.91, 22.94], [0.0, 4.59, 23.0], [1.13, 4.23, 26.61], [2.83, 7.14, 26.71], [-0.01, 9.21, 6.88], [-2.31, 2.3, 6.73], [-2.3, 2.3, 9.85], [-0.0, 9.2, 9.95], [0.0, 9.2, 13.24], [-2.3, 2.3, 13.24], [-2.3, 2.3, 16.5], [0.0, 9.2, 16.5], [0.0, 9.2, 19.75], [-2.3, 2.3, 19.75], [-2.28, 2.29, 22.9], [0.0, 9.2, 23.01], [-0.72, 9.12, 26.63], [-2.1, 2.09, 26.63], [1.73, 3.99, 39.38], [-5.17, 7.45, 39.39], [-4.8, 5.34, 38.26], [-7.08, 6.48, 38.26], [-5.17, 7.44, 36.96], [1.73, 3.99, 36.97], [-7.09, 6.49, 35.74], [-4.79, 5.33, 35.74], [1.73, 3.99, 34.5], [-5.17, 7.44, 34.5], [-4.8, 5.35, 33.23], [-7.08, 6.48, 33.24], [-5.18, 7.48, 31.99], [1.74, 3.99, 32.0], [-7.09, 6.5, 30.74], [-4.83, 5.42, 30.7], [1.68, 4.0, 29.46], [-5.23, 7.57, 29.47], [-4.6, 5.65, 28.13], [-7.06, 6.51, 28.27], [-2.87, 6.3, 39.38], [-0.57, 5.15, 39.39], [-0.2, 3.04, 38.26], [-2.48, 4.18, 38.26], [-0.57, 5.14, 36.96], [-2.87, 6.29, 36.97], [-2.49, 4.18, 35.74], [-0.18, 3.03, 35.74], [-2.87, 6.29, 34.5], [-0.57, 5.14, 34.5], [-0.17, 3.03, 33.26], [-2.49, 4.19, 33.26], [-0.58, 5.12, 31.99], [-2.88, 6.28, 32.01], [-2.5, 4.12, 30.78], [-0.16, 2.97, 30.78], [-2.79, 6.18, 29.62], [-0.55, 5.03, 29.5], [-0.28, 2.83, 28.3], [-2.49, 4.1, 28.24], [0.2, 0.93, 39.38], [-6.71, 4.38, 39.39], [-1.73, 11.48, 38.26], [-4.01, 12.62, 38.26], [-6.7, 4.38, 36.96], [0.2, 0.92, 36.97], [-4.02, 12.62, 35.74], [-1.72, 11.47, 35.74], [0.2, 0.92, 34.5], [-6.7, 4.38, 34.5], [-1.72, 11.47, 33.24], [-4.01, 12.61, 33.23], [-6.7, 4.37, 31.96], [0.23, 0.88, 31.99], [-3.97, 12.54, 30.7], [-1.72, 11.46, 30.74], [0.29, 0.78, 29.47], [-6.71, 4.38, 29.38], [-1.74, 11.46, 28.26], [-4.22, 12.28, 28.13], [-4.41, 3.23, 39.38], [-2.11, 2.08, 39.39], [2.87, 9.18, 38.26], [0.59, 10.32, 38.26], [-2.1, 2.08, 36.96], [-4.4, 3.23, 36.97], [0.58, 10.32, 35.74], [2.88, 9.17, 35.74], [-4.4, 3.22, 34.5], [-2.1, 2.07, 34.5], [2.89, 9.16, 33.26], [0.57, 10.32, 33.26], [-2.1, 2.07, 32.08], [-4.43, 3.27, 31.99], [0.56, 10.39, 30.77], [2.9, 9.22, 30.78], [-4.51, 3.38, 29.47], [-2.09, 2.07, 29.67], [2.87, 9.23, 28.24], [0.68, 10.56, 28.3], [3.26, 7.06, 39.38], [-3.64, 10.51, 39.39], [-3.27, 8.41, 38.26], [-5.54, 9.55, 38.26], [-3.64, 10.51, 36.96], [3.27, 7.06, 36.97], [-5.55, 9.55, 35.74], [-3.25, 8.4, 35.74], [3.27, 7.06, 34.5], [-3.64, 10.51, 34.5], [-3.25, 8.39, 33.25], [-5.56, 9.56, 33.25], [-3.63, 10.48, 31.99], [3.27, 7.07, 32.01], [-5.57, 9.58, 30.74], [-3.23, 8.37, 30.75], [3.18, 7.16, 29.63], [-3.56, 10.38, 29.47], [-3.2, 8.17, 28.3], [-5.6, 9.78, 28.28], [-1.34, 9.36, 39.38], [0.96, 8.21, 39.39], [1.33, 6.11, 38.26], [-0.94, 7.25, 38.26], [0.97, 8.21, 36.96], [-1.34, 9.36, 36.97], [-0.95, 7.25, 35.74], [1.35, 6.1, 35.74], [-1.34, 9.36, 34.5], [0.97, 8.21, 34.5], [1.34, 6.1, 33.26], [-0.95, 7.25, 33.25], [0.97, 8.24, 31.99], [-1.34, 9.37, 32.0], [-0.92, 7.26, 30.8], [1.31, 6.09, 30.8], [-1.28, 9.36, 29.46], [0.94, 8.32, 29.5], [1.31, 6.2, 28.4], [-0.92, 7.15, 28.4]], "largest_force_eV_per_A": 0.011}, "notes_on_the_results": {"warnings": ["Spin–orbit coupling may close or invert PbTe's gap, so its edges may be out by a few tenths of an eV.", "The joined cell has rearranged, moving an atom of Pb in PbTe by 1.2 Å, and another search could end elsewhere.", "The comparison with measurements had no search of the whole zone, and took every spin–orbit shift from r²SCAN, so it doesn't test how the edges of PbTe are found here."], "why_null": "Values of electron_barrier_eV, hole_barrier_eV, interface_dipole_eV and other_endings that aren't known to be sound are left out."}, "run_times": ["structure search with the learned potential PET-MAD and D3 (190 atoms): 296 s on 16 vCPUs (AMD EPYC).", "r²SCAN+rVV10 potentials and edges of a bulk crystal in our DFT code (2 atoms): 8 s on 16 vCPUs (Intel Xeon).", "HSE06 band edges of a bulk crystal in our DFT code (2 atoms): 7 s on 16 vCPUs (AMD EPYC).", "r²SCAN+rVV10 relaxation of a slab in our DFT code, 5 runs (70 to 190 atoms): 26 to 1,473 s each on 16 vCPUs (AMD EPYC, Intel Xeon).", "r²SCAN+rVV10 single point of a slab in our DFT code, 2 runs (190 atoms): 416 to 456 s each on 60 vCPUs (AMD EPYC).", "r²SCAN+rVV10 single point of a slab in our DFT code, 3 runs (70 to 120 atoms): 62 to 444 s each on 16 vCPUs (AMD EPYC, Intel Xeon).", "HSE06 band edges of PbTe, at listed points and over the zone, in our DFT code (2 atoms): 8 s on 16 vCPUs (AMD EPYC).", "HSE06 band edges of PbTe over the zone, without and with spin–orbit coupling, each started from r²SCAN, in our DFT code (2 atoms): 23 s on 16 vCPUs (Intel Xeon)."]}